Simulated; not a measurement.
{"series": "Diffusion of Mn in place of Si, with one Si vacancy, along grain boundaries of NiSi2 (fluorite)", "what_changes": "the boundary", "about": "These values are gathered from the members' own records, and the series may have further members that aren't given here. A pair of members is compared in the methods that have both. The methods disagree on it if two put it in opposite orders, each by more than any stated margin, and it's otherwise too close to tell if one is within that margin. Signs are counted likewise. A percentage is null where the mean size is within the margin. Agreement between methods doesn't show that they're right.", "quantities": [{"quantity": "migration barrier in the easiest direction, in eV", "methods_and_checks": ["r²SCAN forms and saddles in the DFT code, from a learned potential's search, with the other methods as single points on those structures, scaled to their own lattices. They're at 0 K, with one defect in a small periodic cell. Each migration barrier counts from the lowest state in its own cell, so a boundary that binds the mover can have a higher one than the crystal and still carry more. A migration barrier leaves out the cost of forming the defect. Antisites weren't sought beside a guest, while one of the host's own defects stands for any small group that was found with that atom less or more. Too few measurements could be compared to pass or fail our migration barriers in conducting compounds. The mean error of r²SCAN was 1.56 eV for 3 loosely measured activation energies of guests in films of TiN (205% of their size, with all of ours too high). Such measurements disagree widely, and a film may have open gaps between its grains. "], "members": [{"member": "Σ11 (113)[1-10] symmetric tilt boundary", "r²SCAN": 2.22, "PBEsol": 1.58, "RPBE": 1.67}, {"member": "Σ5 (310)[001] symmetric tilt boundary", "r²SCAN": 1.41, "RPBE": 1.11}, {"member": "Σ5 (210)[001] symmetric tilt boundary", "r²SCAN": 1.31}], "agreement": {"margin": 0.05, "RPBE against r²SCAN": {"on_each_member's_sign": {"agree": 2, "disagree": 0}, "on_each_pair's_order": {"agree": 1, "disagree": 0}, "mean_difference": -0.425, "mean_absolute_difference_as_percent_of_the_mean_size": 23.4, "mean_absolute_difference_in_changes_between_members_as_percent_of_their_mean_size": 30.9}}}, {"quantity": "segregation energy of the lowest state, in eV (negative where it's bound)", "methods_and_checks": ["r²SCAN forms and saddles in the DFT code, from a learned potential's search, with the other methods as single points on those structures, scaled to their own lattices. They're at 0 K, with one defect in a small periodic cell. Each migration barrier counts from the lowest state in its own cell, so a boundary that binds the mover can have a higher one than the crystal and still carry more. A migration barrier leaves out the cost of forming the defect. Antisites weren't sought beside a guest, while one of the host's own defects stands for any small group that was found with that atom less or more. Too few measurements could be compared to pass or fail our migration barriers in conducting compounds. The mean error of r²SCAN was 1.56 eV for 3 loosely measured activation energies of guests in films of TiN (205% of their size, with all of ours too high). Such measurements disagree widely, and a film may have open gaps between its grains. "], "members": [{"member": "Σ11 (113)[1-10] symmetric tilt boundary", "r²SCAN": -0.74}, {"member": "Σ5 (310)[001] symmetric tilt boundary"}, {"member": "Σ5 (210)[001] symmetric tilt boundary", "r²SCAN": -0.03}]}, {"quantity": "migration barrier in the easiest direction less the perfect crystal's, in eV", "methods_and_checks": ["r²SCAN forms and saddles in the DFT code, from a learned potential's search, with the other methods as single points on those structures, scaled to their own lattices. They're at 0 K, with one defect in a small periodic cell. Each migration barrier counts from the lowest state in its own cell, so a boundary that binds the mover can have a higher one than the crystal and still carry more. A migration barrier leaves out the cost of forming the defect. Antisites weren't sought beside a guest, while one of the host's own defects stands for any small group that was found with that atom less or more. Too few measurements could be compared to pass or fail our migration barriers in conducting compounds. The mean error of r²SCAN was 1.56 eV for 3 loosely measured activation energies of guests in films of TiN (205% of their size, with all of ours too high). Such measurements disagree widely, and a film may have open gaps between its grains. "], "members": [{"member": "Σ11 (113)[1-10] symmetric tilt boundary", "r²SCAN": 0.8}, {"member": "Σ5 (310)[001] symmetric tilt boundary", "r²SCAN": -0.01}, {"member": "Σ5 (210)[001] symmetric tilt boundary", "r²SCAN": -0.1}]}, {"quantity": "activation energy of that mover's dilute flux in the easiest direction less the perfect crystal's, in eV (with the segregation energy counted)", "methods_and_checks": ["r²SCAN forms and saddles in the DFT code, from a learned potential's search, with the other methods as single points on those structures, scaled to their own lattices. They're at 0 K, with one defect in a small periodic cell. Each migration barrier counts from the lowest state in its own cell, so a boundary that binds the mover can have a higher one than the crystal and still carry more. A migration barrier leaves out the cost of forming the defect. Antisites weren't sought beside a guest, while one of the host's own defects stands for any small group that was found with that atom less or more. Too few measurements could be compared to pass or fail our migration barriers in conducting compounds. The mean error of r²SCAN was 1.56 eV for 3 loosely measured activation energies of guests in films of TiN (205% of their size, with all of ours too high). Such measurements disagree widely, and a film may have open gaps between its grains. "], "members": [{"member": "Σ11 (113)[1-10] symmetric tilt boundary", "r²SCAN": 0.06}, {"member": "Σ5 (310)[001] symmetric tilt boundary"}, {"member": "Σ5 (210)[001] symmetric tilt boundary", "r²SCAN": -0.13}]}]}